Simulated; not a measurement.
{"material": "P4₂/mnm MgF₂(100) on Fm-3m RaF₂(110)", "family": "junctions of semiconductors and insulators", "design": {"substrate": "RaF2", "film": "MgF2", "fit": 1}, "method": "One abrupt interface between two stoichiometric slabs in vacuum, at 0 K, with the film strained to the substrate. Indices are on the axes of each space group's standard setting. Each crystal was relaxed beforehand in r²SCAN+rVV10 in VASP. The learned potential PET-MAD ranked its faces and endings, and with D3 chose the arrangement, and but for magnetic metals and some other magnets set the film's thinning and inner displacements and each slab's far face, which DFT holds as they are. r²SCAN+rVV10 in our DFT code (PAW, 480 eV, dipole correction) relaxed up to 6 Å on each side of the interface, and the same atoms of each slab alone, for up to three pairs of endings. The values are those of the pair with the highest work of separation less the cost of its two cuts, which is the potential's less what the bare slabs gain in DFT. Band edges are those of the unstrained bulk crystals in HSE06, plus any spin–orbit shift from r²SCAN in VASP, lined up by the atoms' potentials in each slab's middle, and followed to the interface along any field there.", "check_against_measurements": {"summary": "The valence offsets were compared with published measurements on 103 pairs, whatever face was measured, and the conduction offsets on 40, many of them derived from measured gaps. They were 0.91 and 0.93 eV off (root mean square). Half of the valence offsets were within 0.38 eV, but 19 missed by over 1 eV, and the worst by 3.9 eV. Sorted afterwards, those with a face that is said to be made neutral by a partly filled plane, or with a warning of a field, did no better than predicting no change, and those with a gap of over 6 eV were about 1.2 eV off. The work and the dipole are unchecked. About a fifth of the library was added after this comparison: most of its magnets, ordered alloys and semimetals, every crystal of over 24 atoms, and those with Pr, Nd or a noble gas.", "properties": {"valence offset": {"bar": "missed, with a mean error in a change of 0.92 eV, against a bar of 0.35 and 1.76 for predicting no change", "least_change_taken_as_resolved": "0.95 eV"}, "conduction offset": {"bar": "missed, with a mean error in a change of 0.70 eV, against a bar of 0.35 and 1.42 for predicting no change", "least_change_taken_as_resolved": "0.95 eV"}}}, "warnings": ["Nothing tests how far the two crystals would react in time, or whether this interface could be grown. Other faces, endings or oxygen contents can give very different values."], "caution": "Some of these results are doubtful; see the notes after them.", "substrate": {"formula": "RaF2", "space_group": "Fm-3m", "lattice_lengths_A": [6.355, 6.355, 6.355], "face": "(110)", "cells_in_the_ending": 1, "outer_planes_before_relaxing": "RaF₂, RaF₂ at 2.2 Å", "on_the_relaxed_bare_face": "each element's outermost atom lies at a depth of 0.0 Å for F and 0.0 Å for Ra", "hse06_gap_eV": 7.8, "r2scan_rvv10_gap_without_spin_orbit_coupling_eV": 6.5, "spin_orbit_coupling_included": true, "bare_ionisation_energy_eV": 7.79, "bare_electron_affinity_eV": -0.01}, "film": {"formula": "MgF2", "space_group": "P4_2/mnm", "lattice_lengths_A": [4.586, 4.586, 3.027], "face": "(100)", "cells_in_the_ending": 1, "outer_planes_before_relaxing": "F, Mg at 0.9 Å, F at 1.8 Å, F at 2.3 Å", "on_the_relaxed_bare_face": "each element's outermost atom lies at a depth of 0.0 Å for F and 0.9 Å for Mg", "note": "The lattice lengths are the unstrained crystal's, and the bare levels the strained film's.", "hse06_gap_eV": 9.63, "r2scan_rvv10_gap_without_spin_orbit_coupling_eV": 8.14, "spin_orbit_coupling_included": false, "bare_ionisation_energy_eV": 11.27, "bare_electron_affinity_eV": 1.64}, "fit": "2 cells of MgF₂(100) on 1 of RaF₂(110), with [010] along [1-10], in 28.6 Å² and 75 atoms; the film is strained by +5.0% and −2.0% in the plane and −0.9% along its normal", "values": {"valence_offset_eV": -2.49, "conduction_offset_eV": -0.66, "work_of_separation_J_per_m2": 0.67, "shortest_distance_across_A": 1.9, "interface_dipole_eV": 0.98, "alignment": "staggered (type II), with the lower conduction edge in MgF₂ and the higher valence edge in RaF₂"}, "standard_errors": {}, "definitions": {"valence_offset_eV": "The film's valence edge less the substrate's.", "conduction_offset_eV": "The film's conduction edge less the substrate's.", "work_of_separation_J_per_m2": "The energy to part the interface into two relaxed slabs, with the film still strained.", "shortest_distance_across_A": "The shortest distance between an atom of the substrate and one of the film.", "interface_dipole_eV": "How far joining raises the film's levels against the substrate's, from where a common vacuum level puts them."}, "search": ["the learned potential PET-MAD, with D3's dispersion, relaxed 32 placings, and has a work of separation of 1.36 J/m² for this one", "RaF₂ ends, before relaxing and in one cell of its face, in RaF₂, RaF₂ at 2.2 Å", "MgF₂ ends, before relaxing and in one cell of its face, in F, Mg at 0.9 Å, F at 1.8 Å, F at 2.3 Å"], "other_endings": [], "bonding": "shortest distance across 1.90 Å (Mg–F, the film's atom first); contacts within 1.17 times their covalent radii and 0.7 Å of both atoms' shortest: Mg–F 3.5 per nm² at 1.90 Å, F–Ra 7.0 per nm² at 2.80–2.99 Å, Mg–Ra 3.5 per nm² at 3.37 Å", "structure": {"cell_A": [[4.494, 0.0, 0.0], [0.0, 6.355, 0.0], [0.0, 0.0, 50.4]], "symbols": "Ra F F Ra F F Ra F F Ra F F Ra F F Ra F F Ra F F Ra F F Ra F F F Mg F F Mg F F Mg F F Mg F F Mg F F Mg F F Mg F F Mg F F Mg F F Mg F F Mg F F Mg F F Mg F F Mg F F Mg F F Mg F", "substrate_atoms": 27, "positions_from_the_learned_potential_A": [[4.47, 0.01, 6.57], [2.22, 1.49, 6.67], [2.22, 4.89, 6.7], [2.24, 3.18, 8.74], [4.49, 4.8, 8.82], [4.49, 1.55, 8.81], [0.0, 0.0, 11.13], [2.25, 1.59, 11.13], [2.25, 4.77, 11.13], [2.25, 3.18, 13.38], [0.0, 4.77, 13.38], [0.0, 1.59, 13.38], [0.0, 0.0, 15.63], [2.25, 1.59, 15.63], [2.25, 4.77, 15.63], [2.25, 3.18, 17.87], [0.0, 4.77, 17.87], [0.0, 1.59, 17.87], [0.01, 0.0, 20.18], [2.26, 1.64, 20.15], [2.26, 4.72, 20.13], [2.26, 3.19, 22.53], [0.0, 4.7, 22.36], [0.01, 1.66, 22.34], [4.48, 0.03, 24.44], [3.86, 2.95, 25.05], [2.21, 6.33, 23.04], [4.24, 6.2, 43.83], [0.35, 1.43, 42.9], [1.41, 6.2, 42.05], [3.59, 1.43, 41.42], [2.67, 6.2, 40.56], [1.76, 1.43, 39.69], [4.01, 6.2, 39.15], [0.42, 1.44, 38.27], [1.31, 6.2, 37.39], [3.56, 1.43, 36.88], [2.67, 6.2, 36.0], [1.78, 1.44, 35.12], [4.03, 6.2, 34.6], [0.42, 1.44, 33.72], [1.31, 6.2, 32.84], [3.56, 1.43, 32.33], [2.67, 6.2, 31.45], [1.78, 1.45, 30.52], [3.94, 6.2, 29.96], [0.42, 1.48, 29.17], [1.25, 6.2, 28.35], [3.69, 1.41, 27.63], [2.63, 6.2, 27.13], [1.96, 1.26, 25.9], [4.24, 3.02, 43.83], [0.35, 4.61, 42.9], [1.41, 3.03, 42.05], [3.59, 4.61, 41.42], [2.67, 3.02, 40.56], [1.76, 4.61, 39.69], [4.01, 3.02, 39.15], [0.42, 4.61, 38.27], [1.31, 3.02, 37.39], [3.56, 4.61, 36.88], [2.67, 3.02, 36.0], [1.78, 4.62, 35.12], [4.03, 3.03, 34.6], [0.42, 4.61, 33.72], [1.31, 3.02, 32.84], [3.56, 4.61, 32.33], [2.67, 3.02, 31.45], [1.78, 4.6, 30.53], [3.99, 3.03, 29.97], [0.41, 4.58, 29.18], [1.37, 3.04, 28.13], [3.68, 4.62, 27.63], [2.73, 3.04, 26.63], [1.99, 4.84, 25.83]], "relaxed_positions_A": [[4.47, 0.01, 6.57], [2.22, 1.49, 6.67], [2.22, 4.89, 6.7], [2.24, 3.18, 8.74], [4.49, 4.8, 8.82], [4.49, 1.55, 8.81], [0.0, 0.0, 11.13], [2.25, 1.59, 11.13], [2.25, 4.77, 11.13], [2.25, 3.18, 13.38], [0.0, 4.77, 13.38], [0.0, 1.59, 13.38], [0.0, 0.0, 15.63], [2.25, 1.59, 15.63], [2.25, 4.77, 15.63], [2.25, 3.18, 17.87], [0.0, 4.77, 17.87], [0.0, 1.59, 17.87], [0.02, 0.01, 20.13], [2.26, 1.64, 20.13], [2.26, 4.73, 20.13], [2.27, 3.2, 22.34], [0.01, 4.69, 22.32], [0.01, 1.71, 22.26], [4.46, 0.07, 24.27], [3.76, 2.91, 25.04], [2.2, 6.4, 23.06], [4.21, 6.17, 43.81], [0.32, 1.41, 42.88], [1.37, 6.18, 42.03], [3.56, 1.41, 41.4], [2.64, 6.17, 40.54], [1.73, 1.41, 39.67], [3.98, 6.17, 39.13], [0.39, 1.41, 38.25], [1.28, 6.17, 37.37], [3.53, 1.41, 36.86], [2.64, 6.18, 35.98], [1.75, 1.41, 35.1], [4.0, 6.18, 34.59], [0.39, 1.41, 33.71], [1.28, 6.17, 32.83], [3.53, 1.41, 32.31], [2.64, 6.18, 31.43], [1.73, 1.43, 30.57], [3.95, 6.17, 30.01], [0.4, 1.44, 29.13], [1.3, 6.16, 28.4], [3.66, 1.36, 27.64], [2.57, 6.17, 27.05], [1.84, 1.25, 25.98], [4.21, 2.99, 43.81], [0.32, 4.58, 42.88], [1.37, 3.0, 42.03], [3.56, 4.58, 41.4], [2.64, 3.0, 40.54], [1.73, 4.59, 39.67], [3.98, 3.0, 39.13], [0.39, 4.59, 38.25], [1.28, 3.0, 37.37], [3.53, 4.58, 36.86], [2.64, 3.0, 35.98], [1.75, 4.59, 35.1], [4.0, 3.0, 34.59], [0.39, 4.59, 33.71], [1.28, 3.0, 32.83], [3.53, 4.58, 32.31], [2.64, 3.0, 31.43], [1.72, 4.57, 30.57], [3.99, 2.99, 30.0], [0.39, 4.55, 29.14], [1.36, 3.01, 28.19], [3.64, 4.61, 27.64], [2.64, 3.02, 26.57], [1.89, 4.79, 25.88]], "largest_force_eV_per_A": 0.057}, "notes_on_the_results": {"warnings": ["The joined cell has rearranged, moving an atom of F in RaF₂ by 2.3 Å, and another search could end elsewhere."]}, "run_times": ["structure search with the learned potential PET-MAD and D3 (75 atoms): 130 s on 16 vCPUs (AMD EPYC).", "r²SCAN+rVV10 potentials and edges of a bulk crystal in our DFT code (3 atoms): 5 s on 16 vCPUs (AMD EPYC).", "HSE06 band edges of a bulk crystal in our DFT code (3 atoms): 33 s on 16 vCPUs (AMD EPYC).", "r²SCAN+rVV10 potentials and edges of a bulk crystal in our DFT code (6 atoms): 3 s on 16 vCPUs (AMD EPYC).", "HSE06 band edges of a bulk crystal in our DFT code (6 atoms): 5 s on 16 vCPUs (Intel Xeon).", "r²SCAN+rVV10 relaxation of a slab in our DFT code, 2 runs (27 to 75 atoms): 97 to 861 s each on 16 vCPUs (AMD EPYC).", "r²SCAN+rVV10 single point of a slab in our DFT code, 2 runs (27 to 75 atoms): 34 to 147 s each on 16 vCPUs (AMD EPYC).", "r²SCAN+rVV10 relaxation of a slab in our DFT code (48 atoms): 59 s on 16 vCPUs (AMD EPYC).", "r²SCAN+rVV10 single point of a slab in our DFT code (48 atoms): 34 s on 16 vCPUs (Intel Xeon)."]}